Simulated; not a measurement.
{"title": "Diffusion of Al through NbO-type WN, as an interstitial", "series": ["Al in conducting nitrides, between the sites", "Guests in NbO-type WN, between the sites"], "method": "Plane-wave PAW DFT in our DFT code, in a neutral periodic cell of the ideal crystal, of fixed size, at 0 K, with no zero-point energy or spin–orbit coupling. The learned potentials PET-MAD-S 1.6 and PET-OMat-S 1.0 proposed starting structures, and give none of the values. r²SCAN relaxed them with quicker settings: a 2×2×2 k-mesh, a smearing of 0.2 eV, coarser grids, larger cores for a host's late metals, and plane waves that fade out around 390 eV. r²SCAN's energies are single points at those structures, on a 6×6×6 mesh (interpolated from a coarser one) with that cutoff at 510 eV and a search for lower electronic and magnetic states, and are extrapolated from a smearing of 0.1 eV to none. PBEsol, RPBE and optB86b-vdW gave single points on the coarse mesh, with spin only where r²SCAN has moments and with those structures stretched to each one's own lattice, and take r²SCAN's correction for the mesh. ", "search": "As the barrier was high, each potential led a search of its own. In the one that is kept, the potential found 24 forms and tried 108 paths between them. Over both, r²SCAN made 40 relaxations, screened the saddles that could matter by single points, and made 5 climbing-image elastic bands, from bent starts. No saddle's vibrations were calculated. The search lets the guest push out a host atom that stays near, but adds no other defect to the ideal crystal. This is diffusion through the perfect lattice, while in a real film grain boundaries are often much faster.", "definitions": "The migration barrier is the highest saddle of the lowest path found on which the guest can travel without end, over the defect's lowest form. The highest saddle over the guest's own element is the solution energy plus the barrier. The guest comes from face-centred cubic Al. A relaxation volume is by how much the defect would swell a free crystal, and directions are on the conventional cell's three axes.", "known_errors": "Interstitials' barriers in compounds haven't been checked against measurements. In tests, a final mesh 1.6 times as dense moved 9 barriers by 0.01 eV on average (0.4% of their size, and 0.03 eV at most), and 21 vacancies' formation energies by 0.03 eV on average (1.4% of their size, and 0.13 eV at most). Cells of twice the size moved 14 barriers by 0.09 eV on average (3.0% of their size, and 0.39 eV at most), and 12 vacancies' formation energies by 0.07 eV on average (2.3% of their size, and 0.29 eV at most). VASP in our DFT code's place moved 7 barriers by 0.01 eV on average (0.3% of their size, and 0.02 eV at most), and 4 vacancies' formation energies by 0.01 eV on average (0.3% of their size, and 0.02 eV at most). The search can miss a lower path or form. Of 53 routes that a test searched again, twice as hard and with other potentials, 4 ended with a saddle or a resting form over 0.1 eV lower, and 2 with one that much higher, by up to 23% of the barrier. ", "doubts": ["Some of these results are doubtful; see the notes after them."], "host": {"name": "NbO-type WN", "structure": "NbO type, which is rock salt with ordered vacancies on a quarter of both sites", "space_group": "Pm-3m (221)", "r²SCAN lattice constants, Å": [4.101, 4.101, 4.101], "r²SCAN bulk modulus, GPa": 371, "supercell": "96 sites, at least 11.6 Å from their images", "formation energy, eV per atom": {"r²SCAN": -0.48, "PBEsol": -0.55, "RPBE": -0.24, "optB86b-vdW": -0.54}, "r²SCAN mean Bader charges, e": {"W": 1.51, "N": -1.51}, "r²SCAN chemical potentials, in eV from the pure elements'": {"W-rich": {"W": 0.0, "N": -0.96}, "N-rich": {"W": -0.96, "N": 0.0}}}, "values": {"migration barrier, eV": {"r²SCAN": 7.4, "PBEsol": 7.49, "RPBE": 6.97, "optB86b-vdW": 7.25}, "solution energy, eV": {"r²SCAN": -1.82, "PBEsol": -1.6, "RPBE": -1.28, "optB86b-vdW": -1.65}, "highest saddle over the guest's own element, eV": {"r²SCAN": 5.58, "PBEsol": 5.89, "RPBE": 5.68, "optB86b-vdW": 5.6}, "directions": "That barrier is for travel in all three dimensions.", "agreement": "r²SCAN, PBEsol, RPBE and optB86b-vdW put the migration barrier from 6.97 to 7.49 eV, a spread of 7% of r²SCAN's value."}, "rates": {"about": "Each is log₁₀ of a rate in s⁻¹, as ν exp(−E/kT) with that functional's energy. ν is 4.8 THz, the frequency in a sine-shaped well of the limiting hop's r²SCAN height, length and mass. That leaves out the entropy and the number of equivalent hops, which can add two or more decades, and an error of 0.1 eV is 0.75 decades at 400 °C.", "one interstitial's passages over the highest saddle": {"100 °C": {"r²SCAN": -87.3, "PBEsol": -88.5, "RPBE": -81.4, "optB86b-vdW": -85.2}, "400 °C": {"r²SCAN": -42.8, "PBEsol": -43.4, "RPBE": -39.5, "optB86b-vdW": -41.6}, "800 °C": {"r²SCAN": -22.1, "PBEsol": -22.5, "RPBE": -20.0, "optB86b-vdW": -21.4}}}, "the lowest form, in r²SCAN": {"form": "The guest lies off the sites, 2.05 Å from the nearest.", "guest's nearest atoms' distances, Å": {"N": [1.96, 1.96, 1.96, 1.96, 1.97, 1.97]}, "guest's Bader charge, e": 2.55, "guest's Bader volume, Å³": 3.0, "guest's moment, μB": 0.0, "relaxation volume, Å³": 7.5, "atoms around the guest (x y z from it, Å)": "N 0.00 -1.96 0.00; N 0.00 1.96 0.00; N 1.96 0.00 0.00; N -1.96 0.00 0.00; N 0.00 0.00 1.97; N 0.00 0.00 -1.97; W 2.07 0.00 -2.11; W 0.00 -2.07 2.11; W 0.00 2.07 2.11; W -2.07 0.00 -2.11; W -2.11 -2.11 0.00; W -2.11 2.11 0.00; W 2.11 2.11 0.00; W 2.11 -2.11 0.00; W 2.14 0.00 2.10; W 0.00 -2.14 -2.10; W 0.00 2.14 -2.10; W -2.14 0.00 2.11"}, "the highest saddle, in r²SCAN": {"on a hop in which": "an atom of W moves 2.94 Å", "that atom's nearest atoms' distances, Å": {"N": [1.86, 1.9, 2.22, 2.23]}, "guest's nearest atoms' distances, Å": {"N": [1.84, 1.93, 1.93, 1.98, 1.98, 2.01]}, "guest's Bader charge, e": 2.55, "guest's Bader volume, Å³": 3.0, "guest's moment, μB": 0.01, "relaxation volume, Å³": 17.1, "atoms around the guest (x y z from it, Å)": "N 0.00 -0.24 -1.82; N 0.00 -0.01 1.93; N 0.00 1.93 -0.02; N 1.98 -0.01 -0.05; N -1.98 -0.01 -0.05; N 0.00 -2.01 -0.04; W 2.07 -0.01 2.04; W -2.07 -0.01 2.04; W -2.04 2.11 -0.07; W 2.04 2.11 -0.07; W 0.00 -2.15 2.02; W 0.00 2.17 2.05; W 2.13 -2.11 -0.09; W -2.13 -2.11 -0.09; W -2.19 -0.04 -2.10; W 2.19 -0.04 -2.10; W 0.00 -2.22 -2.14; W 0.00 0.97 -3.28"}, "path": {"about": "Energies here are r²SCAN's with the quicker settings, over form A, which is the lowest with the final ones. These hops can be repeated without end, and each round advances the guest by 4.74 Å along [1 1 1] on average.", "forms": {"A": {"energy, eV": 0.0, "form": "The guest lies off the sites, 2.05 Å from the nearest."}, "B": {"energy, eV": 3.74, "form": "The guest lies off the sites, 1.99 Å from the nearest. Empty or shared site: W (2.8 Å from the guest). An atom of W (4.0 Å from the guest) lies off the sites, 2.06 Å from an atom of N."}, "C": {"energy, eV": 3.09, "form": "The guest is on a site of W, 0.09 Å from its centre. An atom of W (3.2 Å from the guest) lies off the sites, 2.13 Å from an atom of N."}}, "hops": [{"from": "A", "to": "B", "in which": "an atom of W moves 2.94 Å", "top, eV": 7.56}, {"from": "B", "to": "C", "in which": "the guest moves 2.83 Å", "top, eV": 6.5}, {"from": "C", "to": "B", "in which": "the guest moves 2.83 Å", "top, eV": 6.5}, {"from": "B", "to": "A", "in which": "an atom of W moves 2.94 Å", "top, eV": 7.56}]}, "notes_on_the_results": {"doubts": ["The final run for the highest saddle fell 0.09 eV into another electronic or magnetic state, and the atoms weren't relaxed again."]}, "run_times": ["r²SCAN relaxation of the perfect supercell, in our DFT code (96 atoms): 46 s on 16 vCPUs (AMD EPYC).", "r²SCAN single points at the full cutoff, on the fine mesh with a search for lower electronic states, and on the coarse mesh, in our DFT code, 3 runs (96 to 97 atoms): 579 to 1,134 s each on 16 vCPUs (AMD EPYC, Intel Xeon).", "single points in PBEsol, RPBE, optB86b-vdW, in our DFT code, 2 runs (96 to 97 atoms): 85 to 1,569 s each on 8 vCPUs (AMD EPYC).", "relaxations of a reference crystal or molecule in each functional, in our DFT code, 8 runs (1 to 6 atoms): 4 to 14 s each on 8 vCPUs (AMD EPYC).", "a search for forms and paths with the learned potential PET-OMat-S 1.0, which only proposes structures (97 atoms): 1,495 s on 8 vCPUs (AMD EPYC).", "a stretch of the search for the lowest path, which is many r²SCAN relaxations and elastic bands, in our DFT code, 2 runs (97 atoms): 1,565 to 1,820 s each on 16 vCPUs (AMD EPYC).", "a search for forms and paths with the learned potential PET-MAD-S 1.6, which only proposes structures (97 atoms): 2,629 s on 8 vCPUs (AMD EPYC).", "single points in HSE06, in our DFT code (97 atoms): 65 s on one H200."]}